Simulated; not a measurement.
{"formula": "SrPd4In2", "space_group": "I4/mcm", "property": "orbital make-up of the electronic states", "method": {"name": "r²SCAN, with Löwdin's projections of the states", "program": "our DFT code", "known_error": "In our tests on 61 crystals, our DFT code and VASP agreed within 0.05 eV on a centre and 1 point on a share nine times in ten, but another choice of orbitals often changes a share by 10 to 60% of itself, and typically moves a centre by 0.1 eV, or by 0.3 for an early metal's d and 0.7 for a metal's p."}, "notes": ["Our DFT code projects the states on free atoms' orbitals, made orthogonal by Löwdin's method, and our own script averages over energy, so counts and shares are approximate.", "A shell's centre is the mean energy of the middle 80% of its filled states, over all its element's atoms, and its marks are the means around their 10% and 90% points. Its count includes its share of the bonds, so a formally empty shell has one too.", "Energies are from the Fermi level, and states are counted down to −12 eV, or −17 for In 5s and In 5p. A shell may have gaps between its marks, so its centre is a mean and needn't be a level. Weight in a distant band can pull a mark far out, and the centre too.", "Densities of states are of both spins, and are converged to about 5%, except beside narrow peaks and in dips. Those at the Fermi level are averaged over about 0.1 eV, so beside a steep edge they take in its tail.", "The rest of the states lies in shells that aren't named, such as most elements' outer s, or in no orbital, as between the atoms. Most metals' empty p shells aren't projected on, so their neighbours' counts and shares take in part of that weight.", "The empty d shell of Sr is projected on for the shares, and not for the counts.", "The d shell of Sr is wide enough to take in part of the neighbours' states, so its weight at the Fermi level can be too high.", "These states are calculated without spin–orbit coupling, which would split In 5p."], "values": {"filled_shells": {"Pd 4d": {"electrons_per_atom": 9.4, "centre_eV": -2.84, "lower_mark_eV": -4.2, "upper_mark_eV": -1.4}, "In 5s": {"electrons_per_atom": 1.2, "centre_eV": -5.99, "lower_mark_eV": -7.6, "upper_mark_eV": -1.7}, "In 5p": {"electrons_per_atom": 2.1, "centre_eV": -2.93, "lower_mark_eV": -5.1, "upper_mark_eV": -0.4}}, "states_at_the_fermi_level_per_eV_per_atom": 0.42, "mean_states_per_eV_per_atom_in_ranges_from_the_fermi_level": {"−1.5 to 0 eV": 0.63, "−0.3 to 0 eV": 0.42, "0 to 0.3 eV": 0.43, "0 to 1.5 eV": 0.41}, "shares_at_the_fermi_level_percent": {"In 5p": 39, "Pd 4d": 32, "Sr 4d": 9, "In 5s": 6, "the rest": 14}, "states_at_the_fermi_level_per_eV_per_atom_of_its_element": {"Sr 4d": 0.28, "Pd 4d": 0.23, "In 5s": 0.086, "In 5p": 0.58}}, "structure": {"cell": {"a": 8.163, "c": 8.512}, "sites": [["Sr", "4a", 0, 0, 0.25], ["Pd", "16l", 0.1458, 0.6458, 0.1643], ["In", "8h", 0.3487, 0.8487, 0]], "relaxed_in": "r²SCAN", "starting_structure": "a guess, made by putting other elements into another crystal's structure, and relaxing or resizing it with learned potentials"}, "ground_state": {"method": "r²SCAN", "program": "our DFT code", "energy_above_hull_meV_per_atom": 6, "magnetic_order": "none"}, "notes_on_the_results": {"notes": ["Within 1.5 eV of the Fermi level the density of states, per eV and atom and averaged over about 0.1 eV, is highest (1.39) at the lower end of that range. Within 1.5 eV of the Fermi level it is lowest (0.36) at −0.60 eV."]}, "run_times": {"this_property": ["Our DFT code, r²SCAN single point with density of states, 2 runs (14 atoms, 6×6×6 k-mesh, 12×12×12 k-mesh for the density of states): 35 s each on 16 vCPUs (AMD EPYC).", "Of these, the runs added for the analysis of the shells (methods run: r²SCAN) used 9.3 vCPU-minutes.", "Of these, the runs added for the analysis of the Fermi level (methods run: r²SCAN) used 9.3 vCPU-minutes.", "A calculation may also rest on runs that weren't added for it."]}}